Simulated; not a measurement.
{"material": "Pm-3m Fe₄N(100) on P4/nmm LaCuOS(001)", "family": "metals on semiconductors and insulators", "design": {"substrate": "LaCuOS", "film": "Fe4N", "fit": 1}, "method": "One abrupt interface between two stoichiometric slabs in vacuum, at 0 K, with the film strained to the substrate. Indices are on the axes of each space group's standard setting. Each crystal was relaxed beforehand in r²SCAN+rVV10 in VASP. The learned potential PET-MAD ranked its faces and endings, and with D3 chose the arrangement, and but for magnetic metals and some other magnets set the film's thinning and inner displacements and each slab's far face, which DFT holds as they are. r²SCAN+rVV10 in our DFT code (PAW, 480 eV, dipole correction) relaxed up to 6 Å on each side of the interface, and the same atoms of each slab alone, for up to three pairs of endings. The values are those of the pair with the highest work of separation less the cost of its two cuts, which is the potential's less what the bare slabs gain in DFT. Band edges are those of the unstrained bulk crystals in HSE06, plus any spin–orbit shift from r²SCAN in VASP, lined up by the atoms' potentials in each slab's middle, and followed to the interface along any field there.", "check_against_measurements": {"summary": "The barriers were compared with published measurements on 249 pairs, whatever face was measured and with a pair's two barriers related by its measured gap, and were 0.45 eV off for electrons and 0.53 for holes (root mean square), with the largest misses on wide gaps. Their differences between two substrates under one metal beat predicting none, though for electrons only narrowly without the gaps of over 5 eV, but those between two metals on one substrate didn't: they were 0.44 eV off against 0.38, though 70% of those measured at 0.2 eV or more had the right sign. The works were compared with those of 62 pairs, mostly from liquid drops on ceramics or glass and then raised by 28% (the median by which the solid metals' calculated surface energies exceed their liquids' measured surface tensions), and were 0.76 J/m² too high on average, most of all on nitrides, SiC and diamond, and their differences were worse than predicting none (1.04 against 0.54 J/m²). The dipole is unchecked. Where two metals' barriers were calculated to differ by 0.65 eV or more, the measured difference was typically a third of that, so a ranking of metals is the calculation's, and may not hold in real contacts. The 25 electron barriers that were calculated at 0.6 eV or less, with 1.5 eV or more for holes, were 0.5 eV too low on average. About a fifth of the library was added after this comparison: most of its magnets, ordered alloys and semimetals, every crystal of over 24 atoms, and those with Pr, Nd or a noble gas. Eleven electron barriers with those metals, seven of them Cr's, were then 0.77 eV off, or 0.43 without Cr on BN, which was 2.2 eV too low. Three more were stopped unfinished.", "properties": {"electron barrier": {"bar": "missed, with an error in a change of substrate of 0.63 eV, against a bar of 0.40 and 1.31 for predicting no change", "least_change_taken_as_resolved": "0.65 eV"}, "hole barrier": {"bar": "missed, with an error in a change of substrate of 0.80 eV, against a bar of 0.40 and 1.71 for predicting no change", "least_change_taken_as_resolved": "0.8 eV"}}, "failed": {"a barrier's change between two metals on one substrate": "an error of 0.44 eV, against a bar of 0.40 and 0.38 for predicting no change", "work of separation": "an error in a change of 1.04 J/m², against a bar of 0.45 and 0.54 for predicting no change"}}, "known_limit": "Against measurements of liquid metals on crystals with a gap, this method's works of separation did worse than predicting no change. They are those of ideal, clean faces, and can be many times the measured ones, above all on diamond, SiC and nitrides.", "warnings": ["r²SCAN often makes a magnetic metal's moments too large, as it may Fe₄N's.", "Nothing tests how far the two crystals would react in time, or whether this interface could be grown. Other faces, endings or oxygen contents can give very different values."], "caution": "Some of these results are doubtful; see the notes after them.", "substrate": {"formula": "LaCuOS", "space_group": "P4/nmm", "lattice_lengths_A": [3.965, 3.965, 8.464], "face": "(001)", "cells_in_the_ending": 1, "outer_planes_before_relaxing": "Cu, S at 1.3 Å, La at 3.0 Å (the cut goes through a plane of Cu₂, and leaves it partly filled, with Cu)", "on_the_relaxed_bare_face": "each element's outermost atom lies at a depth of 0.0 Å for Cu, 0.8 Å for S, 2.5 Å for La and 3.8 Å for O", "hse06_gap_eV": 2.86, "r2scan_rvv10_gap_without_spin_orbit_coupling_eV": 1.91, "spin_orbit_coupling_included": true, "bare_ionisation_energy_eV": 5.03, "bare_electron_affinity_eV": 2.17}, "film": {"formula": "Fe4N", "space_group": "Pm-3m", "lattice_lengths_A": [3.789, 3.789, 3.789], "face": "(100)", "cells_in_the_ending": 1, "outer_planes_before_relaxing": "Fe₂, Fe₂N at 1.9 Å", "on_the_relaxed_bare_face": "each element's outermost atom lies at a depth of 0.0 Å for Fe and 1.9 Å for N", "note": "The lattice lengths are the unstrained crystal's, and the bare levels the strained film's.", "bare_work_function_eV": 4.09}, "fit": "1 cell of Fe₄N(100) on 1 of LaCuOS(001), with [001] along [100], in 15.7 Å² and 44 atoms; the film is strained by +4.6% and +4.6% in the plane and −5.1% along its normal", "values": {"electron_barrier_eV": 0.72, "hole_barrier_eV": 2.14, "work_of_separation_J_per_m2": 2.05, "shortest_distance_across_A": 2.34, "interface_dipole_eV": 1.19}, "standard_errors": {}, "definitions": {"electron_barrier_eV": "The substrate's conduction edge less the Fermi level.", "hole_barrier_eV": "The Fermi level less the substrate's valence edge.", "work_of_separation_J_per_m2": "The energy to part the interface into two relaxed slabs, with the film still strained.", "shortest_distance_across_A": "The shortest distance between an atom of the substrate and one of the film.", "interface_dipole_eV": "How far joining raises the film's levels against the substrate's, from where a common vacuum level puts them."}, "search": ["the learned potential PET-MAD, with D3's dispersion, relaxed 32 placings of 2 pairs of endings, and has a work of separation of 3.48 J/m² for this one", "LaCuOS ends, before relaxing and in one cell of its face, in Cu, S at 1.3 Å, La at 3.0 Å (the cut goes through a plane of Cu₂, and leaves it partly filled, with Cu)", "Fe₄N ends, before relaxing and in one cell of its face, in Fe₂, Fe₂N at 1.9 Å", "the potential has no spin, and was given Cr in place of Fe", "in the search, magnetic Fe₄N kept its bulk's structure throughout"], "other_endings": ["in the same DFT with Fe₄N ending in Fe₂N, Fe₂ at 1.9 Å, which ranks 0.24 J/m² behind: electron barrier 2.16 eV, hole barrier 0.70 eV, dipole +0.01 eV and work of separation 1.70 J/m², with a bare work function of 4.34 eV for Fe₄N and Fe–Cu nearest across (its joined cell's furthest atom, of Cu, moved 0.25 Å; less sure, for a rearranged bare slab)"], "bonding": "shortest distance across 2.34 Å (Fe–S, the film's atom first); contacts within 1.17 times their covalent radii and 0.7 Å of both atoms' shortest: Fe–S 25.4 per nm² at 2.34–2.75 Å, Fe–Cu 31.8 per nm² at 2.40–3.01 Å", "magnetism": ["bulk Fe₄N is ferromagnetic, with 2.7 to 3.1 µB on Fe and 10.9 µB for each formula unit, which came lowest from 6 collinear starts in VASP's r²SCAN before it was relaxed, by 132 meV for each magnetic atom; longer and non-collinear orders weren't tried, and the real crystal's may differ", "in our DFT code's spheres, which differ from VASP's, its magnetic atoms nearest the interface have 2.5 to 2.9 µB on Fe, against 3.0 to 3.1 µB on Fe at the bare face; inside the slab they have 2.4 to 3.1 µB on Fe", "with spins started as in the bulk, the joined cell has 44.3 µB, and its parts 45.9"], "moments_of_the_structures_atoms_bohr_magnetons": [-0.0, -0.0, -0.0, -0.0, -0.0, 0.0, 0.0, -0.0, 0.0, -0.0, -0.0, 0.0, 0.0, -0.0, 0.0, -0.0, -0.0, -0.0, -0.0, 0.0, -0.01, -0.02, 0.02, 0.07, 2.84, 2.84, 0.05, 3.09, 2.42, 2.66, 2.66, 0.07, 3.14, 2.39, 2.65, 2.63, 0.06, 3.11, 2.42, 2.59, 2.52, 0.06, 2.93, 2.46], "structure": {"cell_A": [[3.965, 0.0, 0.0], [0.0, 3.965, 0.0], [0.0, 0.0, 51.84]], "symbols": "Cu S La O O La S Cu Cu S La O O La S Cu Cu S La O O La S Cu Fe Fe N Fe Fe Fe Fe N Fe Fe Fe Fe N Fe Fe Fe Fe N Fe Fe", "substrate_atoms": 24, "positions_from_the_learned_potential_A": [[3.96, 3.95, 6.75], [0.0, 1.97, 7.54], [1.98, 0.0, 9.29], [0.0, 0.0, 10.53], [1.98, 1.98, 10.55], [0.0, 1.98, 11.81], [1.98, 0.0, 13.4], [0.0, 0.0, 14.75], [1.98, 1.98, 14.75], [0.0, 1.98, 16.1], [1.98, 0.0, 17.72], [0.0, 0.0, 18.98], [1.98, 1.98, 18.98], [0.0, 1.98, 20.25], [1.98, 0.0, 21.87], [0.0, 0.0, 23.21], [1.98, 1.98, 23.21], [0.0, 1.98, 24.56], [1.98, 0.0, 26.12], [3.96, 0.0, 27.43], [1.98, 1.98, 27.41], [3.96, 1.98, 28.65], [3.96, 3.96, 31.17], [1.98, 1.97, 31.02], [3.96, 3.95, 45.09], [1.98, 1.97, 45.09], [3.96, 1.97, 45.09], [1.98, 3.95, 43.29], [3.96, 1.97, 43.29], [3.96, 3.95, 41.49], [1.98, 1.97, 41.49], [3.96, 1.97, 41.49], [1.98, 3.95, 39.69], [3.96, 1.97, 39.69], [3.96, 3.95, 37.89], [1.98, 1.97, 37.89], [3.96, 1.97, 37.89], [1.98, 3.95, 36.09], [3.96, 1.97, 36.09], [3.96, 3.95, 34.29], [1.98, 1.97, 34.29], [3.96, 1.97, 34.29], [1.98, 3.95, 32.5], [3.96, 1.97, 32.5]], "relaxed_positions_A": [[3.96, 3.95, 6.75], [0.0, 1.97, 7.54], [1.98, 0.0, 9.29], [0.0, 0.0, 10.53], [1.98, 1.98, 10.55], [0.0, 1.98, 11.81], [1.98, 0.0, 13.4], [0.0, 0.0, 14.75], [1.98, 1.98, 14.75], [0.0, 1.98, 16.1], [1.98, 0.0, 17.72], [0.0, 0.0, 18.98], [1.98, 1.98, 18.98], [0.0, 1.98, 20.25], [1.98, 0.0, 21.87], [0.0, 0.0, 23.21], [1.98, 1.98, 23.21], [0.0, 1.98, 24.56], [1.98, 0.01, 26.2], [3.96, 0.01, 27.45], [1.98, 1.99, 27.49], [3.96, 2.0, 28.74], [3.96, 3.91, 31.03], [1.98, 1.17, 31.29], [3.96, 3.32, 45.06], [1.98, 1.34, 45.06], [3.96, 1.34, 45.06], [1.98, 3.32, 43.26], [3.96, 1.34, 43.26], [3.96, 3.32, 41.46], [1.98, 1.34, 41.46], [3.96, 1.34, 41.46], [1.98, 3.32, 39.66], [3.96, 1.34, 39.66], [3.96, 3.32, 37.86], [1.98, 1.34, 37.86], [3.96, 1.34, 37.86], [1.98, 3.33, 36.11], [3.96, 1.35, 36.05], [3.96, 3.34, 34.52], [1.98, 1.35, 34.3], [3.96, 1.32, 34.19], [1.98, 3.29, 32.84], [3.96, 2.01, 32.41]], "largest_force_eV_per_A": 0.044}, "notes_on_the_results": {"warnings": ["LaCuOS's bare levels, and so the dipole, are those of its partly filled plane, and may be far from a real surface's. So may the line-up, where the crystals hardly bond.", "The joined cell has rearranged, moving an atom of S in LaCuOS by 2.1 Å, and another search could end elsewhere.", "Alone, the slab of LaCuOS has rearranged, moving an atom of Cu by 2.8 Å. Its bare levels are that slab's, and the work is measured against it."]}, "run_times": ["structure search with the learned potential PET-MAD and D3 (44 atoms): 158 s on 16 vCPUs (AMD EPYC).", "r²SCAN+rVV10 potentials and edges of a bulk crystal in our DFT code (8 atoms): 4 s on 16 vCPUs (AMD EPYC).", "HSE06 band edges of a bulk crystal in our DFT code (8 atoms): 9 s on 16 vCPUs (AMD EPYC).", "r²SCAN+rVV10 relaxation of a slab in our DFT code, 5 runs (20 to 44 atoms): 35 to 788 s each on 16 vCPUs (AMD EPYC).", "r²SCAN+rVV10 single point of a slab in our DFT code, 5 runs (20 to 44 atoms): 40 to 341 s each on 16 vCPUs (AMD EPYC, Intel Xeon)."]}